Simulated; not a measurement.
{"formula": "SrAt2", "space_group": "P-3m1", "property": "relaxed structure and formation energy", "method": {"name": "r²SCAN+rVV10", "program": "our DFT code", "known_error": "On layered crystals in our tests, it missed measured formation enthalpies by 0.08 eV per atom and volumes by 1.9% on average."}, "notes": ["A learned potential took the relaxation's first steps, and DFT finished it. No distortion of lower symmetry was looked for, except any that an order of spins or orbitals brings, so the crystal may be unstable against one.", "The values with spin–orbit coupling rest on a further run, with no atom moved. All the others leave it out. In our tests on six compounds, our DFT code and VASP differed by 0.01 eV per atom on average in the coupling's effect on the formation energy.", "The hull is built from a list of measured and predicted phases of these elements, in the same method. Most of those were relaxed by a learned potential and then loosely by DFT, which in a few left the potential's cell as it was.", "Nearly all the compounds of At from which the hull is built are copies of like elements' compounds, so a missing competing phase is likelier than usual.", "Spin–orbit coupling, left out unless a result names it, is strong in At. In our r²SCAN tests it raised four astatides' formation energies by 0.2 eV per At atom, lowered KAtF₄'s by as much, and narrowed the astatides' gaps by up to 0.9 eV.", "Astatine has no stable isotope, so this crystal is radioactive.", "The gap in r²SCAN+rVV10 is typically 20 to 30% too narrow, by our tests.", "With spin–orbit coupling a gap in r²SCAN+rVV10 is usually too narrow, so it needn't be nearer the real one than the gap without."], "structure": {"cell": {"a": 4.797, "c": 7.236}, "sites": [["Sr", "1a", 0, 0, 0], ["At", "2d", "1/3", "2/3", 0.2663]], "relaxed_in": "r²SCAN+rVV10", "before_relaxation": {"source": "a guess, made by putting other elements into another crystal's structure, with its cell estimated from like compounds, by learned potentials and a fit to DFT's volumes", "space_group": "P-3m1", "cell": {"a": 4.804, "c": 7.687}, "sites": [["Sr", "1a", 0, 0, 0], ["At", "2d", "1/3", "2/3", 0.2739]]}}, "values": {"formation_energy_eV_per_atom": -1.669, "energy_above_hull_meV_per_atom": 0, "band_gap_eV": 3.41, "gap_is_direct": true, "least_direct_gap_eV": 3.41, "density_g_per_cm3": 5.85, "volume_Å3_per_atom": 48.06, "magnetic_order": "none", "formation_energy_with_spin_orbit_eV_per_atom": -1.521, "band_gap_with_spin_orbit_eV": 2.58, "least_direct_gap_with_spin_orbit_eV": 2.58, "dimensions_of_bonding": 2, "is_polar": false, "nearest_neighbours_Å": {"Sr–At": 3.37}, "neighbours": {"Sr": "6 At at 3.37 Å [SrAt₆ octahedron]", "At": "3 Sr at 3.37 Å"}, "lowest_mixture_of_other_formulas": [{"formula": "SrAt3", "space_group": "P2_1/m", "share_of_atoms": 0.889, "formation_energy_eV_per_atom": -1.264, "structure_is_by_analogy": true}, {"formula": "Sr", "share_of_atoms": 0.111}], "energy_above_that_mixture_meV_per_atom": -546}, "notes_on_the_results": {"notes": ["The strongest bonds, judged by their lengths, form layers, and the shortest contact between those is At–At at 4.37 Å.", "The formation energy is relative to fcc Sr (ferromagnetic in r²SCAN+rVV10, unlike the real metal; the moments lower that metal by about 8 meV per Sr atom) and solid At₂ (a calculated form, as the solid has never been made).", "Another structure of this formula, one built by analogy with a form of SrI₂, in space group Pnma, lies 4 meV per atom above the crystal, which counts as a tie, and its volume is about 4% smaller.", "The relaxed crystal is itself among the listed phases, one built by analogy with a form of CaI₂.", "No moments survive from a start with parallel spins.", "The band gap is direct, at Γ."]}, "run_times": {"relaxation_and_ground_state": ["The learned potential PET-MAD, first guess at the structure, which DFT may not use (3 atoms): 15 s on 4 vCPUs (AMD EPYC).", "Our DFT code, r²SCAN+rVV10 single point, 2 runs (3 atoms): 6 s (48 k-points) and 22 s (75 k-points, spin-polarised) on 4 vCPUs (Intel Xeon).", "Our DFT code, r²SCAN+rVV10 relaxation, 2 runs (3 atoms): 49 s (288 k-points, 4 steps) and 2.9 min (75 k-points, 31 steps) on 4 vCPUs (Intel Xeon).", "Our DFT code, r²SCAN+rVV10 single point with band energies, 2 runs (3 atoms, 72 k-points): 9 s (bands at 3 k-points) and 15 s (bands at 68 k-points) on 4 vCPUs (Intel Xeon).", "Our DFT code, r²SCAN+rVV10+SOC single point with band energies (3 atoms, 48 k-points, bands at 9 k-points): 45 s on 4 vCPUs (Intel Xeon).", "Our DFT code, r²SCAN+rVV10+SOC single point with band energies (3 atoms, 48 k-points, with a search for the band edges over many further k-points): 38 s on 16 vCPUs (Intel Xeon).", "Together these used 32 vCPU-minutes."]}}